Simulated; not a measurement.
{"formula": "LiSr2Co2N3", "space_group": "C2/c", "property": "altermagnetism and spin splitting", "method": {"name": "r²SCAN", "program": "dft", "known_error": "Its classing of a given order agreed with a second analysis for all 137 antiferromagnets in our tests, so it is as sure as the calculated order and structure."}, "notes": ["The remaining notes are on the crystal's structure and ground state.", "r²SCAN can choose the wrong magnetic order, or give one to a crystal that really has none."], "caution": "The crystal's structure or ground state is in some doubt; see the notes after the results.", "values": {"is_altermagnet": false, "largest_spin_moment_within_a_sphere_μB": 1.5, "best_other_order_less_best_altermagnet_meV_per_magnetic_atom": -103}, "structure": {"cell": {"a": 6.429, "b": 11.218, "c": 6.564, "beta": 93.79}, "sites": [["Li", "4e", 0, 0.1841, 0.25], ["Sr", "8f", 0.2471, 0.0673, 0.9025], ["Co", "8f", 0.1288, 0.2895, 0.6106], ["N", "4e", 0, 0.5931, 0.25], ["N", "8f", 0.1336, 0.1368, 0.5183]], "relaxed_in": "r²SCAN", "starting_structure": "a guess, made by putting other elements into another crystal's structure, and relaxing or resizing it with learned potentials"}, "ground_state": {"method": "r²SCAN", "program": "dft", "energy_above_hull_meV_per_atom": 0, "magnetic_order": "antiferromagnetic"}, "notes_on_the_results": {"notes": ["In the calculated order, spins are opposed in all of the Co–Co pairs at 2.37 Å and in all at 2.55 Å. The real crystal's pattern can be another.", "It isn't an altermagnet, since an inversion takes one spin's atoms to the other's, which makes the two spins' bands the same at every k-point. Of the orders that were searched, the best altermagnet lies 103 meV per Co higher.", "The remaining notes are on the crystal's structure and ground state.", "Without a U, the gap in r²SCAN of a compound with moments on an open d shell can be several times too narrow."]}}